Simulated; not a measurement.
{"series": "Adsorption of the compounds MF3 on bare NiSi(010), in the setting Pnma, whose b is the shortest axis", "what_changes": "the central atom M", "about": "These values are gathered from the members' own records, and the series may have further members that aren't given here. A pair of members is compared in the methods that have both. The methods disagree on it if two put it in opposite orders, each by more than any stated margin, and it's otherwise too close to tell if one is within that margin. Signs are counted likewise. A percentage is null where the mean size is within the margin. Agreement between methods doesn't show that they're right.", "quantities": [{"quantity": "adsorption energy, in eV", "methods_and_checks": ["Plane-wave PAW DFT, with one adsorbate in a periodic slab's cell. A learned potential proposed the poses, r²SCAN+rVV10 relaxed the best, and the other functionals took its lowest structure, which they relaxed again on metals and left as it was elsewhere, so another form may be lower in them. Each value is for the lowest structure found in which the adsorbate stays whole, counted from the clean slab and the free adsorbate, and is negative for binding. A member that reacted in every start, or in effect in its lowest structure, is missing. Reactions weren't searched for and no barrier was calculated, so a member with no remark on a lower product may be only metastable too. Members can also differ in their cell, as each one's coverage shows, and unlike surfaces in their slab's thickness and in how fully they're ended."], "members": [{"member": "BF3", "note": "0.9 per nm²; no bond to the surface; counted from a metastable form of the clean slab; the search also met a lower product of a reaction, at -1.21 eV in r²SCAN+rVV10; its class is unchecked against measurements", "r²SCAN+rVV10": -0.28, "rev-vdW-DF2": -0.19, "vdW-DF2": -0.2}, {"member": "NF3", "note": "0.9 per nm²; N bonded to the surface's Ni at 2.04 Å; counted from a metastable form of the clean slab; the search also met a lower product of a reaction, at -12.23 eV in r²SCAN+rVV10; its class is unchecked against measurements; its own record has a doubt", "r²SCAN+rVV10": -0.45, "rev-vdW-DF2": -0.29}], "agreement": {"margin": 0.05, "all methods": {"on_each_member's_sign": {"agree": 2, "disagree": 0}, "on_each_pair's_order": {"agree": 1, "disagree": 0}}, "rev-vdW-DF2 against r²SCAN+rVV10": {"on_each_member's_sign": {"agree": 2, "disagree": 0}, "on_each_pair's_order": {"agree": 1, "disagree": 0}, "mean_difference": 0.125, "mean_absolute_difference_as_percent_of_the_mean_size": 34.2, "mean_absolute_difference_in_changes_between_members_as_percent_of_their_mean_size": 41.2}}}]}